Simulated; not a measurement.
{"reaction": "MoOCl4 + Si(OH)3(Si(OH)3) → MoO(Si(OH)3)Cl3 + SiCl(OH)3", "site": "Si(OH)3(Si(OH)3) stands for an oxygen vacancy, which is an Si–Si bond. The surface is silica.", "what": "Exchange. It breaks Mo–Cl and Si–Si, and makes Mo–Si and Si–Cl.", "about": "In area-selective deposition, unwanted growth often starts at a few sites or flaws of the surface that should stay bare. This is one first reaction at such a site, of a precursor, a fragment of one, an inhibitor, a co-reactant or a by-product. The second reactant is a small molecule that stands for one site of a surface, and its other groups only cap the bonds that would go on into the solid. It's free in the gas, so it lacks the solid's stiffness, crowding and neighbouring sites, and a cap that bends round and binds can set a value or a trend. Each molecule is taken as a monomer, though some dimerise, as many of Al's do. The entropies and rates are those of two free molecules, so they don't give a chance of sticking to a surface. The reaction was listed by rule, so the same pair may react faster in another way, and its molecules may never have been made. A complex may be held by a cap, and needn't be the lowest. Formulas show which atoms were joined at the start, and no multiple bonds.", "method": {"program": "PySCF 2.15.1, in Gaussian basis sets with density fitting. Elements beyond Kr have scalar-relativistic core potentials, and lighter ones no relativity.", "search": "The learned potential OrbMol-v2 searched each molecule's shapes, conformers and spins. It sought the path from random guesses with the bonds half made, and by drawing the free molecules together, and followed each saddle down on both sides. Isomers of one complex are taken to interconvert freely.", "structures": "The lowest few forms of each molecule and the lowest path's saddles were relaxed in ωB97X-D3(BJ), in def2-TZVP with def2-SVP on C and H. So were that path's intermediates, and the reactants' complex and the deepest one where the potential binds them by over 34 kJ/mol, in one whole spin. That functional also gave the harmonic vibrations (by finite differences), the dipoles, the Mayer bond orders and the Hirshfeld charges, whose free atoms are spherical, spin-restricted Hartree–Fock ones. A structure that is marked as repeated is ωB97X-V's instead, as are its vibrations.", "energies": "Single points on those structures in def2-TZVPD, with no counterpoise correction. ωB97M-V is the main method, and each molecule has the spin that is lowest in it. Open shells are unrestricted, and so is a singlet saddle, pair's complex or molecule with a partly filled d shell, where ωB97X-D3(BJ) finds that lower. Those states were tested for stability only in that functional, from which the others start. The d⁰ molecules of Cr, Ru and Os were tested too, unless a doubt says otherwise, but are taken as open shells only where all four functionals prefer that by 8 kJ/mol or more, since exact exchange favours it. Other singlet molecules are restricted and untested. r²SCAN has no exact exchange, and usually puts barriers too low. Spin–orbit coupling is left out, but for the levels of free O, OH and halogen atoms, which are from separate first-order PBE0 runs in our DFT code.", "CCSD(T)": "On restricted Hartree–Fock orbitals with a frozen core, in def2-TZVPP, plus MP2's change on going to def2-QZVPP. It isn't extrapolated to a complete basis. Transition metals' outer s and p shells, and the d shells of Ga to Br and In to I, are correlated in these valence bases with no counterpoise correction, which overbinds their saddles and complexes (by up to 26 kJ/mol, or 39%, in a few tests in MP2).", "thermal_terms": "Ideal gases at 1 bar, of rigid rotors with unscaled harmonic vibrations, each in one conformer. The entropy of modes under about 100 cm⁻¹ is damped by Grimme's formula. All the methods share these terms."}, "known_errors": ["Against measurements on small molecules, ωB97M-V missed three of our five marks. Its reaction enthalpies are off by 7 kJ/mol on average (8%) in 27 cases with no transition metal, which passed, and by 20 (24%) in 14 with one, which missed. Its 16 rates of abstraction are off threefold on average, which passed. Its 12 other rates are off twentyfold, and their changes between like cases by 106%, which missed. The worst are its only two of transition metals: Ti(NMe2)4 with NH3 is ten million times too slow, for no known reason, and Fe(CO)4 with H2, which changes spin, 20,000 times too fast. Its 20 activation energies are off by 7 kJ/mol (42%), which missed. In that order CCSD(T), which lacks that Ti case, is off by 6%, 16%, elevenfold, eightfold and 21%. Four more cases have no calculated rate. Nearly all the rates are of silanes and germanes, and none is of Mo, W, Ru, Rh or Ir, nor of an exchange between centres, a silylation, an addition to an oxo or a transfer of O.", "In 47 random cases with a rate, most of them small, a separate search from other random starts gave one over ten times higher in 1 (2%), by 300,000 times, and over ten times lower in 2.", "DFT refines only the potential's lowest saddle for a stage, unless that fails. ", "No site's model was checked against a measurement on a surface. So a small difference between two sites may be chance."], "molecules": {"MoOCl4": {"spin": "singlet", "reacting_bonds": ["Mo–Cl 2.27 Å, order 1.09"], "charges_e": ["Mo +0.82"], "dipole_D": 0.01, "symmetry_number": 4}, "Si(OH)3(Si(OH)3)": {"spin": "singlet", "reacting_bonds": ["Si–Si 2.32 Å, order 0.88"], "charges_e": ["Si +0.42"], "dipole_D": 0.12, "symmetry_number": 2}, "MoO(Si(OH)3)Cl3": {"spin": "singlet", "reacting_bonds": ["Mo–Si 2.60 Å, order 0.75"], "charges_e": ["Mo +0.68"], "dipole_D": 1.29, "symmetry_number": 1}, "SiCl(OH)3": {"spin": "singlet", "reacting_bonds": ["Si–Cl 2.06 Å, order 1.13"], "charges_e": ["Si +0.52"], "dipole_D": 0.68, "symmetry_number": 3}}, "reaction_enthalpy_at_298_K_kJ_mol": {"ωB97M-V": -117.5, "PW6B95-D3(BJ)": -95.1, "PBE0-D3(BJ)": -88.9, "r²SCAN-D4": -72.9, "CCSD(T)": -99.1, "range": "44.6 kJ/mol, 47% of their mean size", "signs": "agree"}, "of_which_zero_point_kJ_mol": 1.5, "reaction_entropy_at_298_K_J_mol_K": 10.9, "ωB97M-V_reaction_free_energy_at_1_bar_kJ_mol": {"100 °C": -121.6, "200 °C": -122.7, "300 °C": -123.8, "400 °C": -125.0}, "paths": [{"whole_spin": "singlet", "tries": 614, "path": "The lowest found, which DFT didn't confirm whole, so it has no rate. A lower one may exist.", "stages": [{"repeated": "So it was repeated in ωB97X-V, which gave any structure and vibrations here.", "no_saddle_in_DFT": "The potential has one between the reactants' complex and the products' complex. DFT converged one from it, but its descents didn't reach those minima.", "electronic_energy_of_the_potentials_saddle_over_the_free_reactants_kJ_mol": {"ωB97M-V": 100.3, "PW6B95-D3(BJ)": 85.9, "PBE0-D3(BJ)": 97.1, "r²SCAN-D4": 83.6, "range": "16.7 kJ/mol, 18% of their mean size", "signs": "agree"}}], "lowest_complexes_found": [{"what": "the products' complex", "enthalpy_over_the_free_reactants_at_298_K_kJ_mol": {"ωB97M-V": -180.7, "PW6B95-D3(BJ)": -159.1, "PBE0-D3(BJ)": -145.5, "r²SCAN-D4": -129.7, "range": "51.0 kJ/mol, 33% of their mean size", "signs": "agree"}, "entropy_at_298_K_J_mol_K": -190.3, "parting": ["Mo–Cl 5.21 Å, order 0.00", "Si–Si 3.81 Å, order 0.00"], "forming": ["Mo–Si 2.59 Å, order 0.76", "Si–Cl 2.04 Å, order 1.18"], "other_bonds_between_the_two": ["Mo–O 2.40 Å, order 0.22", "Cl–Si 2.65 Å, order 0.24"], "charge_on_the_first_reactants_atoms_e": -0.21}, {"what": "the reactants' complex", "enthalpy_over_the_free_reactants_at_298_K_kJ_mol": {"ωB97M-V": -74.6, "PW6B95-D3(BJ)": -73.9, "PBE0-D3(BJ)": -68.5, "r²SCAN-D4": -68.3, "range": "6.3 kJ/mol, 9% of their mean size", "signs": "agree"}, "entropy_at_298_K_J_mol_K": -176.4, "parting": ["Mo–Cl 2.31 Å, order 1.02", "Si–Si 2.32 Å, order 0.88"], "forming": ["Mo–Si 3.73 Å, order 0.00", "Si–Cl 3.45 Å, order 0.03"], "other_bonds_between_the_two": ["Mo–O 2.36 Å, order 0.22"], "charge_on_the_first_reactants_atoms_e": -0.03}]}], "doubts": ["Some of these results are doubtful; see the notes after them."], "notes_on_the_results": {"doubts": ["In ωB97X-D3(BJ) MoO(Si(OH)3)Cl3 has a singlet form at least 81 kJ/mol lower, in which a new Si–O bond has formed, so it may not last."]}, "run_times": ["search over shapes, conformers and spins, with the learned potential OrbMol-v2, 4 runs (6 to 14 atoms): 30 to 67 s each on 4 vCPUs (AMD EPYC, Intel Xeon).", "ωB97X-D3(BJ) relaxations and vibrations, and single points in four functionals, in PySCF, 3 runs (6 to 14 atoms): 154 to 511 s each on 8 vCPUs (AMD EPYC).", "ωB97X-D3(BJ) relaxations and vibrations, and single points in four functionals, in PySCF (12 atoms): 1,540 s on 16 vCPUs (AMD EPYC).", "search for a reaction's path, with the learned potential OrbMol-v2, 2 runs (20 atoms): 1,204 to 2,262 s each on 16 vCPUs (AMD EPYC, Intel Xeon).", "ωB97X-D3(BJ) saddle search and vibrations, and single points in four functionals, in PySCF (20 atoms): 21,602 s on 32 vCPUs (AMD EPYC).", "ωB97X-V saddle search and vibrations, and single points in four functionals, in PySCF (20 atoms): 50,971 s on 32 vCPUs (AMD EPYC).", "ωB97X-D3(BJ) relaxation of a complex, its vibrations, and single points in four functionals, in PySCF, 2 runs (20 atoms): 3,468 to 4,114 s each on 32 vCPUs (AMD EPYC).", "CCSD(T) in a triple-zeta basis, and MP2 in that and a quadruple-zeta one, in PySCF, 2 runs (6 to 8 atoms): 360 to 504 s each on 8 vCPUs (AMD EPYC).", "CCSD(T) in a triple-zeta basis, and MP2 in that and a quadruple-zeta one, in PySCF (14 atoms): 1,543 s on 16 vCPUs (AMD EPYC).", "CCSD(T) in a triple-zeta basis, and MP2 in that and a quadruple-zeta one, in PySCF (12 atoms): 3,730 s on 32 vCPUs (AMD EPYC)."]}